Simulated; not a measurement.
{"series": "Reactions with HI in the gas: protolysis, by its H–I, at a precursor's CH2CHCH2", "what_changes": "the precursor, which may be a fragment of one or the product of its earlier exchanges, and may never have been made", "about": "These values are gathered from the members' own records, and the series may have further members that aren't given here. A pair of members is compared in the methods that have both. The methods disagree on it if two put it in opposite orders, each by more than any stated margin, and it's otherwise too close to tell if one is within that margin. Signs are counted likewise. A percentage is null where the mean size is within the margin. Agreement between methods doesn't show that they're right.", "quantities": [{"quantity": "the reaction's enthalpy at 298 K, in kJ/mol", "methods_and_checks": ["Single points in def2-TZVPD in PySCF, on ωB97X-D3(BJ) structures (or in a few cases ωB97X-V's) that the learned potential OrbMol-v2 proposed, with harmonic thermal terms. Each is one reaction of free molecules in the gas, which was listed by rule, and the pair may react faster in another way. Against measurements on small molecules, ωB97M-V missed three of our five marks. Its reaction enthalpies are off by 7 kJ/mol on average (8%) in 27 cases with no transition metal, which passed, and by 20 (24%) in 14 with one, which missed. Its 16 rates of abstraction are off threefold on average, which passed. Its 12 other rates are off twentyfold, and their changes between like cases by 106%, which missed. The worst are its only two of transition metals: Ti(NMe2)4 with NH3 is ten million times too slow, for no known reason, and Fe(CO)4 with H2, which changes spin, 20,000 times too fast. Its 20 activation energies are off by 7 kJ/mol (42%), which missed. In that order CCSD(T), which lacks that Ti case, is off by 6%, 16%, elevenfold, eightfold and 21%. Four more cases have no calculated rate. Nearly all the rates are of silanes and germanes, and none is of Mo, W, Ru, Rh or Ir, nor of an exchange between centres, a silylation, an addition to an oxo or a transfer of O."], "members": [{"member": "Co(CH2CHCH2)(CO)3 + HI → CoI(CO)3 + CH3CHCH2 (CoI(CO)3 as a triplet)", "note": "Its own record has doubts.", "ωB97M-V": -107.7, "PW6B95-D3(BJ)": -104.7, "PBE0-D3(BJ)": -92.5, "r²SCAN-D4": -31.7}, {"member": "Ir(CH2CHCH2)(CO)3 + HI → IrI(CO)3 + CH3CHCH2", "note": "Its own record has doubts.", "ωB97M-V": -90.8, "PW6B95-D3(BJ)": -102.2, "PBE0-D3(BJ)": -89.3, "r²SCAN-D4": -85.2}, {"member": "Mo(CH2CHCH2)4 + HI → Mo(CH2CHCH2)3I + CH3CHCH2", "ωB97M-V": -76.1, "PW6B95-D3(BJ)": -73.7, "PBE0-D3(BJ)": -80.5, "r²SCAN-D4": -76.5}, {"member": "Mo(CH2CHCH2)Cp(CO)2 + HI → MoCpI(CO)2 + CH3CHCH2 (Cp is cyclopentadienyl, C5H5)", "note": "Its own record has doubts.", "ωB97M-V": -5.2, "PW6B95-D3(BJ)": -6.5, "PBE0-D3(BJ)": 1.3, "r²SCAN-D4": 0.1}, {"member": "Ni(CH2CHCH2)2 + HI → Ni(CH2CHCH2)I + CH3CHCH2", "note": "Its own record has doubts.", "ωB97M-V": -44.2, "PW6B95-D3(BJ)": -47.4, "PBE0-D3(BJ)": -43.4, "r²SCAN-D4": -29.2}, {"member": "Ni(CH2CHCH2)Cp + HI → NiCpI + CH3CHCH2 (Cp is cyclopentadienyl, C5H5) (NiCpI as a triplet)", "note": "Its own record has doubts.", "ωB97M-V": -94.1, "PW6B95-D3(BJ)": -99.7, "PBE0-D3(BJ)": -98.4, "r²SCAN-D4": -57.6}, {"member": "Pt(CH2CHCH2)2 + HI → Pt(CH2CHCH2)I + CH3CHCH2", "note": "Its own record has doubts.", "ωB97M-V": -49.7, "PW6B95-D3(BJ)": -59.9, "PBE0-D3(BJ)": -53.0, "r²SCAN-D4": -53.1}, {"member": "Rh(CH2CHCH2)(CO)2 + HI → RhI(CO)2 + CH3CHCH2", "ωB97M-V": 0.7, "PW6B95-D3(BJ)": -5.4, "PBE0-D3(BJ)": -3.0, "r²SCAN-D4": 2.2}, {"member": "Rh(CH2CHCH2)3 + HI → Rh(CH2CHCH2)2I + CH3CHCH2", "ωB97M-V": -82.7, "PW6B95-D3(BJ)": -90.7, "PBE0-D3(BJ)": -85.1, "r²SCAN-D4": -76.0}, {"member": "Ru(CH2CHCH2)2(cod) + HI → Ru(CH2CHCH2)(cod)I + CH3CHCH2 (cod is 1,5-cyclooctadiene, C8H12)", "ωB97M-V": -32.4, "PW6B95-D3(BJ)": -40.2, "PBE0-D3(BJ)": -40.8, "r²SCAN-D4": -33.7}], "agreement": {"margin": 4.0, "all methods": {"on_each_member's_sign": {"agree": 8, "disagree": 0, "too_close_to_tell": 2}, "on_each_pair's_order": {"agree": 32, "disagree": 10, "too_close_to_tell": 3}}, "PW6B95-D3(BJ) against ωB97M-V": {"on_each_member's_sign": {"agree": 9, "disagree": 0, "too_close_to_tell": 1}, "on_each_pair's_order": {"agree": 42, "disagree": 0, "too_close_to_tell": 3}, "mean_difference": -4.82, "mean_absolute_difference_as_percent_of_the_mean_size": 10.1, "mean_absolute_difference_in_changes_between_members_as_percent_of_their_mean_size": 13.1}, "PBE0-D3(BJ) against ωB97M-V": {"on_each_member's_sign": {"agree": 8, "disagree": 0, "too_close_to_tell": 2}, "on_each_pair's_order": {"agree": 40, "disagree": 2, "too_close_to_tell": 3}, "mean_difference": -0.25, "mean_absolute_difference_as_percent_of_the_mean_size": 8.7, "mean_absolute_difference_in_changes_between_members_as_percent_of_their_mean_size": 16.3}, "r²SCAN-D4 against ωB97M-V": {"on_each_member's_sign": {"agree": 8, "disagree": 0, "too_close_to_tell": 2}, "on_each_pair's_order": {"agree": 32, "disagree": 8, "too_close_to_tell": 5}, "mean_difference": 14.1, "mean_absolute_difference_as_percent_of_the_mean_size": 26.0, "mean_absolute_difference_in_changes_between_members_as_percent_of_their_mean_size": 52.8}}}, {"quantity": "the enthalpy of the fastest path's highest saddle over the free reactants at 298 K, in kJ/mol", "methods_and_checks": ["Single points in def2-TZVPD in PySCF, on ωB97X-D3(BJ) structures (or in a few cases ωB97X-V's) that the learned potential OrbMol-v2 proposed, with harmonic thermal terms. Each is one reaction of free molecules in the gas, which was listed by rule, and the pair may react faster in another way. Against measurements on small molecules, ωB97M-V missed three of our five marks. Its reaction enthalpies are off by 7 kJ/mol on average (8%) in 27 cases with no transition metal, which passed, and by 20 (24%) in 14 with one, which missed. Its 16 rates of abstraction are off threefold on average, which passed. Its 12 other rates are off twentyfold, and their changes between like cases by 106%, which missed. The worst are its only two of transition metals: Ti(NMe2)4 with NH3 is ten million times too slow, for no known reason, and Fe(CO)4 with H2, which changes spin, 20,000 times too fast. Its 20 activation energies are off by 7 kJ/mol (42%), which missed. In that order CCSD(T), which lacks that Ti case, is off by 6%, 16%, elevenfold, eightfold and 21%. Four more cases have no calculated rate. Nearly all the rates are of silanes and germanes, and none is of Mo, W, Ru, Rh or Ir, nor of an exchange between centres, a silylation, an addition to an oxo or a transfer of O."], "members": [{"member": "Ir(CH2CHCH2)(CO)3 + HI → IrI(CO)3 + CH3CHCH2", "note": "Its own record has doubts.", "ωB97M-V": 31.8, "PW6B95-D3(BJ)": 20.6, "PBE0-D3(BJ)": 8.5, "r²SCAN-D4": 6.6}, {"member": "Mo(CH2CHCH2)4 + HI → Mo(CH2CHCH2)3I + CH3CHCH2", "ωB97M-V": 64.8, "PW6B95-D3(BJ)": 48.6, "PBE0-D3(BJ)": 34.0, "r²SCAN-D4": 25.5}, {"member": "Ni(CH2CHCH2)2 + HI → Ni(CH2CHCH2)I + CH3CHCH2", "note": "Its own record has doubts.", "ωB97M-V": 16.4, "PW6B95-D3(BJ)": 11.5, "PBE0-D3(BJ)": -0.6, "r²SCAN-D4": -19.3}, {"member": "Ni(CH2CHCH2)Cp + HI → NiCpI + CH3CHCH2 (Cp is cyclopentadienyl, C5H5) (NiCpI as a triplet)", "note": "Its own record has doubts.", "ωB97M-V": 62.5, "PW6B95-D3(BJ)": 57.5, "PBE0-D3(BJ)": 57.8, "r²SCAN-D4": 85.7}, {"member": "Pt(CH2CHCH2)2 + HI → Pt(CH2CHCH2)I + CH3CHCH2", "note": "Its own record has doubts.", "ωB97M-V": 31.0, "PW6B95-D3(BJ)": 28.5, "PBE0-D3(BJ)": 16.4, "r²SCAN-D4": 11.3}, {"member": "Rh(CH2CHCH2)(CO)2 + HI → RhI(CO)2 + CH3CHCH2", "ωB97M-V": 18.2, "PW6B95-D3(BJ)": 25.3, "PBE0-D3(BJ)": 15.0, "r²SCAN-D4": 14.2}, {"member": "Rh(CH2CHCH2)3 + HI → Rh(CH2CHCH2)2I + CH3CHCH2", "ωB97M-V": 30.7, "PW6B95-D3(BJ)": 22.7, "PBE0-D3(BJ)": 9.3, "r²SCAN-D4": 7.6}, {"member": "Ru(CH2CHCH2)2(cod) + HI → Ru(CH2CHCH2)(cod)I + CH3CHCH2 (cod is 1,5-cyclooctadiene, C8H12)", "ωB97M-V": 41.1, "PW6B95-D3(BJ)": 32.3, "PBE0-D3(BJ)": 26.9, "r²SCAN-D4": 28.1}], "agreement": {"margin": 4.0, "all methods": {"on_each_member's_sign": {"agree": 7, "disagree": 1}, "on_each_pair's_order": {"agree": 18, "disagree": 2, "too_close_to_tell": 8}}, "PW6B95-D3(BJ) against ωB97M-V": {"on_each_member's_sign": {"agree": 8, "disagree": 0}, "on_each_pair's_order": {"agree": 19, "disagree": 1, "too_close_to_tell": 8}, "mean_difference": -6.19, "mean_absolute_difference_as_percent_of_the_mean_size": 21.5, "mean_absolute_difference_in_changes_between_members_as_percent_of_their_mean_size": 37.4}, "PBE0-D3(BJ) against ωB97M-V": {"on_each_member's_sign": {"agree": 7, "disagree": 0, "too_close_to_tell": 1}, "on_each_pair's_order": {"agree": 20, "disagree": 2, "too_close_to_tell": 6}, "mean_difference": -16.1, "mean_absolute_difference_as_percent_of_the_mean_size": 43.6, "mean_absolute_difference_in_changes_between_members_as_percent_of_their_mean_size": 52.4}, "r²SCAN-D4 against ωB97M-V": {"on_each_member's_sign": {"agree": 7, "disagree": 1}, "on_each_pair's_order": {"agree": 19, "disagree": 2, "too_close_to_tell": 7}, "mean_difference": -17.1, "mean_absolute_difference_as_percent_of_the_mean_size": 61.8, "mean_absolute_difference_in_changes_between_members_as_percent_of_their_mean_size": 107.4}}}]}